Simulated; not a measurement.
{"subject": "Segregation of Rh to the Σ13 (431)[-111] symmetric tilt boundary of Mo (bcc)", "series": ["Guests at the Σ13 (431)[-111] symmetric tilt boundary of Mo (bcc), in which the guest changes", "Rh at the grain boundaries of Mo (bcc), in which the boundary changes", "Rh at the Σ13 (431)[-111] symmetric tilt boundary of bcc metals, in which the host changes"], "method": "Plane-wave PAW r²SCAN, at a cutoff of 450 eV, with no spin–orbit coupling, zero-point energy or entropy. The periodic cell has 160 sites and one guest for every 1.01 nm² of the boundary, 10.3 Å from its images. Its size is fixed, and its second boundary, whose atoms are held, is 12.6 Å away. The learned potential PET-MAD proposed forms at the boundary from 21 starts. r²SCAN relaxed 6 of those forms, mostly the likeliest to be lowest. The perfect crystal, in a cell of 128 sites, was searched likewise. The starts had the guest both on sites and in holes, and an atom that it replaces goes to the perfect crystal. A guest beside a vacancy wasn't tried, and a large one may lie lower there. Relaxations ran to 0.015 eV/Å, looser than the program's default, on 4 k-points with a Gaussian smearing of 0.25 eV. Each energy is a single point on 24 k-points, at a smearing of 0.15 eV, with a search for lower electronic states, extrapolated to no smearing. In those the program solves a few k-points and interpolates to the rest, which isn't its default, and the search's trials take a coarser mesh. The other cells' meshes are about as dense. The other methods are such single points on r²SCAN's lowest structures, scaled to their own volume of Mo: PBEsol (360 eV, lengths × 0.9932) and RPBE (360 eV, lengths × 1.008). Neighbours are an element's atoms up to 1.25 times as far as its nearest. A segregation energy is a form's energy less that of the guest's lowest form in the perfect crystal, so a negative one means that the boundary binds it. Whether the guest would dissolve or precipitate isn't tested.", "known_errors": "In our tests on 14 cases in metals, twice the area moved the lowest segregation energy by 0.04 eV on average (6% of the mean size, and at most 0.20 eV), and the change in the work of separation by 0.05 eV on average (5% of the mean size, and at most 0.39 eV). Harder searches on other potentials found a form over 0.05 eV lower, in the bulk or at the boundary, in none of 40 random cases, and on the faces in 1 of 40.", "lab_check": "This sort missed its lab check, of segregation energies in metals. Differences between guests' enthalpies in one metal were off by 0.43 eV, or 139% of their measured size. The median of three of our higher-energy boundaries stood for a polycrystal. Ours is the lowest site's energy at 0 K, while a measurement is made hot, and averages over many sites.", "clean_boundary": {"method": "r²SCAN", "crystal": "bcc", "sigma": 13, "disorientation_deg": 27.8, "energy_J_m2": 1.931, "excess_volume_A": 0.25, "work_of_separation_J_m2": 4.53, "roomiest_hole_radius_A": 2.06, "roomiest_hole_radius_in_the_bulk_A": 1.76, "repeat_in_coincidence_cells": 1, "found_by": "A search of 2,399 trials on interatomic potentials, ranked by the learned PET-MAD, varied the grains' slide, the boundary's number of atoms and its repeat, at the crystal's composition. r²SCAN relaxed the lowest candidates, and this is the lowest of those that ended soundly, or the simplest that ties with it."}, "in_the_perfect_crystal": [{"form": "in place of Mo", "r²SCAN": {"site_without_the_guest": {"neighbours": "14 Mo at a mean 2.91 Å", "Voronoi_volume_A3": 15.6}, "guest_to_neighbours_A": {"Mo": [2.76, 2.76, 2.76, 2.76, 2.76, 2.76, 2.76, 2.77, 3.1, 3.1, 3.1, 3.1, 3.11, 3.11]}, "guest_Voronoi_volume_A3": 15.9, "largest_move_of_the_host_A": 0.05, "guest_Bader_charge_e": -0.96}}], "at_the_boundary": [{"form": "in place of Mo, 0.6 Å from the plane (the tightest site)", "such_places_per_nm2": 7.9, "r²SCAN": {"site_without_the_guest": {"neighbours": "10 Mo at a mean 2.78 Å", "Voronoi_volume_A3": 15.5}, "guest_to_neighbours_A": {"Mo": [2.48, 2.55, 2.68, 2.69, 2.76, 2.79, 2.88, 2.94, 2.95, 3.07]}, "guest_Voronoi_volume_A3": 15.5, "largest_move_of_the_host_A": 0.15, "guest_Bader_charge_e": -1.11, "segregation_energy_eV": -1.03}}, {"form": "in place of Mo, 1.7 Å from the plane", "such_places_per_nm2": 7.9, "r²SCAN": {"site_without_the_guest": {"neighbours": "9 Mo at a mean 2.78 Å", "Voronoi_volume_A3": 16.4}, "guest_to_neighbours_A": {"Mo": [2.48, 2.65, 2.7, 2.71, 2.72, 2.86, 2.88, 2.93, 2.96]}, "guest_Voronoi_volume_A3": 16.4, "largest_move_of_the_host_A": 0.22, "guest_Bader_charge_e": -0.96, "segregation_energy_eV": -0.65}}, {"form": "in place of Mo, 2.3 Å from the plane", "such_places_per_nm2": 7.9, "r²SCAN": {"site_without_the_guest": {"neighbours": "11 Mo at a mean 2.84 Å", "Voronoi_volume_A3": 16.2}, "guest_to_neighbours_A": {"Mo": [2.58, 2.69, 2.69, 2.72, 2.76, 2.81, 2.84, 2.85, 3.0, 3.04, 3.13]}, "guest_Voronoi_volume_A3": 16.2, "largest_move_of_the_host_A": 0.09, "guest_Bader_charge_e": -0.95, "segregation_energy_eV": -0.58}}, {"form": "in place of Mo, 0.9 Å from the plane (the roomiest site)", "such_places_per_nm2": 7.9, "r²SCAN": {"site_without_the_guest": {"neighbours": "12 Mo at a mean 2.95 Å", "Voronoi_volume_A3": 17.7}, "guest_to_neighbours_A": {"Mo": [2.73, 2.78, 2.78, 2.8, 2.81, 2.83, 2.85, 2.86, 3.12, 3.17, 3.24, 3.29, 3.3]}, "guest_Voronoi_volume_A3": 17.7, "largest_move_of_the_host_A": 0.11, "guest_Bader_charge_e": -0.81, "segregation_energy_eV": -0.38}}, {"form": "in place of Mo, 2.9 Å from the plane", "such_places_per_nm2": 7.9, "r²SCAN": {"site_without_the_guest": {"neighbours": "14 Mo at a mean 2.90 Å", "Voronoi_volume_A3": 15.5}, "guest_to_neighbours_A": {"Mo": [2.66, 2.72, 2.72, 2.73, 2.79, 2.8, 2.84, 2.85, 2.93, 3.03, 3.07, 3.13, 3.14, 3.22]}, "guest_Voronoi_volume_A3": 15.7, "largest_move_of_the_host_A": 0.1, "guest_Bader_charge_e": -0.93, "segregation_energy_eV": -0.24}}, {"form": "in place of Mo, 3.5 Å from the plane", "such_places_per_nm2": 7.9, "r²SCAN": {"site_without_the_guest": {"neighbours": "14 Mo at a mean 2.92 Å", "Voronoi_volume_A3": 15.9}, "guest_to_neighbours_A": {"Mo": [2.66, 2.7, 2.73, 2.78, 2.81, 2.88, 2.89, 2.9, 2.91, 3.06, 3.06, 3.17, 3.23, 3.25]}, "guest_Voronoi_volume_A3": 16.2, "largest_move_of_the_host_A": 0.19, "guest_Bader_charge_e": -0.93, "segregation_energy_eV": -0.19}}], "lowest_form": {"segregation_energy_eV": {"r²SCAN": -1.03, "PBEsol": -0.95, "RPBE": -0.92}, "agreement": "The methods agree on the sign. In r²SCAN, PBEsol and RPBE the boundary binds the guest. They span 0.11 eV, or 11% of the largest."}, "cohesion": {"method": "The cell is parted at the weakest cut that was found for the clean boundary (others may be as weak) by 13 Å of vacuum, with a dipole correction, and relaxed. The change in the work of separation is the guest's energy on the faces less that in its lowest form at the boundary (Rice and Wang's measure), so a positive one strengthens it and a negative one embrittles it. This is ideal brittle parting, with no plasticity, and it matters only as far as the guest gathers there. r²SCAN relaxed 3 of the potential's forms on the faces.", "lab_check": "This sort passed its lab check, of the sign of a guest's effect on cohesion in metals. Most of those measurements are loose, and the size of the change is unchecked.", "with_the_guest_in_its_lowest_form_on_or_just_under_either_face": {"form": "in place of Mo, in the outermost plane of a face", "r²SCAN": {"site_without_the_guest": {"neighbours": "8 Mo at a mean 2.80 Å"}, "guest_to_neighbours_A": {"Mo": [2.52, 2.62, 2.71, 2.76, 2.8, 2.9, 3.03, 3.06]}, "largest_move_of_the_host_A": 0.09, "guest_Bader_charge_e": -0.9, "change_in_work_function_eV": 0.01, "segregation_energy_eV": -1.31}, "change_in_work_of_separation_eV_per_guest": {"r²SCAN": -0.28, "PBEsol": -0.25, "RPBE": -0.35}, "at_this_coverage": {"r²SCAN": {"J_m2": -0.04, "percent_of_the_clean_work": -1.0}}, "agreement": "The methods agree on the sign. In r²SCAN, PBEsol and RPBE it lowers the work of separation of the boundary. They span 0.10 eV, or 29% of the largest."}, "with_the_guest_left_where_that_cut_finds_it": "the same form"}, "structure": {"about": "The lowest form at the boundary, relaxed in r²SCAN, in Å, from the guest outwards. The boundary is normal to z.", "cell": [[10.915, 0.0, 0.0], [-4.548, 9.276, 0.0], [0.0, 0.0, 25.211]], "atoms": "Rh 0.00 0.00 0.00; Mo -0.69 -0.52 2.33; Mo 0.78 1.73 -1.70; Mo -1.05 -0.84 -2.31; Mo 0.76 -2.57 -0.27; Mo 2.76 0.02 0.02; Mo -2.79 0.01 -0.01; Mo 1.28 2.17 1.39; Mo 1.67 -0.83 -2.27; Mo -1.47 2.08 1.48; Mo -1.93 1.69 -1.68; Mo 2.03 -0.51 2.33; Mo -1.96 -2.51 -0.28; Mo -3.39 -0.51 2.34; Mo 0.34 -2.91 2.95; Mo 3.49 1.72 -1.69; Mo -0.14 0.98 -4.14; Mo -0.24 4.11 -1.09; Mo 0.30 1.33 4.05; Mo 3.47 -2.54 -0.28; Mo -0.17 -3.29 -2.83; Mo -3.76 -0.84 -2.33; Mo 3.98 2.13 1.51; Mo -2.38 -2.92 2.95; Mo -0.43 -4.61 1.23; Mo -2.43 1.34 4.07; Mo 2.50 4.14 -1.09; Mo -4.22 2.11 1.52; Mo 2.58 0.98 -4.14; Mo 2.56 -3.29 -2.82; Mo 0.77 -1.53 -4.74; Mo 4.42 -0.83 -2.32; Mo 1.23 -1.16 4.77; Mo -1.06 3.47 -3.54; Mo -2.87 0.97 -4.15; Mo -1.50 -1.17 4.79; Mo 3.07 -2.92 2.94; Mo -2.96 4.10 -1.10; Mo -0.55 3.78 3.54; Mo -2.90 -3.30 -2.84; Mo 3.02 1.35 4.05; Mo 1.67 3.48 -3.54; Mo -4.68 1.71 -1.71; Mo 2.29 -4.63 1.23; Mo 4.76 -0.51 2.34; Mo -1.95 -1.53 -4.77; Mo 5.45 0.01 0.01; Mo 2.17 3.80 3.56; Mo -3.17 -4.60 1.23; Mo 3.49 -1.52 -4.74; Mo -3.28 3.80 3.55; Mo -3.78 3.47 -3.53; Mo 3.95 -1.16 4.77; Mo -4.23 -1.16 4.78; Mo -0.58 -3.67 5.39; Mo -0.60 0.62 6.58; Mo 0.77 2.75 -6.01; Mo -1.07 0.26 -6.60; Mo -5.16 1.35 4.07; Mo 6.21 -2.53 -0.30; Mo -1.07 -4.02 -5.35; Mo 1.65 0.26 -6.60; Mo 5.28 -3.29 -2.84; Mo -4.68 -1.53 -4.75; Mo 2.15 -3.67 5.38; Mo 1.24 3.11 5.99; Mo 1.66 -4.02 -5.34; Mo -1.95 2.75 -6.01; Mo -1.48 3.11 5.99; Mo 5.01 -4.61 1.23; Mo 2.13 0.62 6.58; Mo -5.61 0.97 -4.15; Mo -5.70 4.12 -1.10; Mo 5.80 -2.92 2.95; Mo -3.31 -3.66 5.39; Mo -3.33 0.62 6.58; Mo 3.50 2.75 -6.01; Mo 0.33 -1.89 7.26; Mo -0.15 -2.24 -7.21; Mo -3.80 0.26 -6.61; Mo -2.40 -1.89 7.25; Mo 4.38 0.26 -6.60; Mo -4.21 3.11 5.99; Mo -6.02 3.81 3.56; Mo 2.58 -2.24 -7.21; Mo 4.38 -4.02 -5.35; Mo -2.88 -2.24 -7.21; Mo 3.06 -1.89 7.25; Mo -4.68 2.75 -6.01; Mo 4.87 -3.66 5.39; Mo -6.52 3.48 -3.54; Mo 4.85 0.62 6.58; Mo -0.12 2.03 -8.53; Mo 0.31 2.39 8.44; Mo 1.21 -4.38 7.84; Mo 0.73 -0.43 -9.04; Mo -1.06 4.53 -7.82; Mo -2.41 2.39 8.44; Mo -1.52 -4.38 7.85; Mo 2.60 2.03 -8.53; Mo 1.23 -0.11 9.06; Mo -1.50 -0.11 9.06; Mo 1.67 4.53 -7.82; Mo -2.85 2.03 -8.53; Mo 5.30 -2.24 -7.21; Mo -1.99 -0.43 -9.04; Mo 3.04 2.39 8.45; Mo 5.79 -1.89 7.25; Mo -6.94 3.11 5.99; Mo 3.46 -0.43 -9.04; Mo 7.12 -4.02 -5.35; Mo -3.78 4.53 -7.82; Mo 3.94 -4.38 7.84; Mo 3.96 -0.11 9.06; Mo -4.23 -0.11 9.06; Mo -0.57 -2.61 9.77; Mo -1.07 -2.98 -9.65; Mo -5.14 2.39 8.45; Mo -4.72 -0.43 -9.04; Mo 1.66 -2.98 -9.65; Mo 2.16 -2.61 9.77; Mo -5.58 2.03 -8.53; Mo -3.30 -2.61 9.77; Mo -3.80 -2.98 -9.65; Mo 4.38 -2.98 -9.65; Mo 0.87 3.89 -10.27; Mo -0.61 1.65 10.89; Mo -1.86 3.89 -10.27; Mo -6.51 4.53 -7.82; Mo 1.19 4.20 10.28; Mo 6.67 -4.38 7.84; Mo -1.05 1.26 -11.09; Mo -1.53 4.20 10.28; Mo 2.11 1.66 10.89; Mo 4.89 -2.61 9.77; Mo 1.68 1.26 -11.09; Mo -0.28 -1.29 -11.37; Mo -3.34 1.66 10.89; Mo 0.41 -0.75 11.51; Mo 2.45 -1.29 -11.37; Mo -2.32 -0.75 11.51; Mo -3.77 1.26 -11.09; Mo -3.01 -1.29 -11.37; Mo -4.26 4.20 10.28; Mo -4.59 3.89 -10.27; Mo 3.14 -0.75 11.51; Mo 4.41 1.26 -11.09; Mo 5.18 -1.29 -11.37; Mo -6.07 1.66 10.89; Mo -5.05 -0.75 11.51; Mo 1.23 -3.38 12.33; Mo -1.50 -3.38 12.33; Mo 0.18 3.35 -12.60; Mo -6.99 4.20 10.28; Mo -7.32 3.89 -10.27; Mo -2.55 3.35 -12.60; Mo 2.90 3.35 -12.60; Mo 3.96 -3.38 12.33; Mo -5.28 3.35 -12.60; Mo 6.69 -3.38 12.33"}, "run_times": ["relaxations with the learned potential PET-MAD, which propose the guest's sites, 3 runs (128 to 160 atoms): 79 to 128 s each on 16 vCPUs (AMD EPYC).", "r²SCAN relaxation, 12 runs (128 to 160 atoms): 177 to 1,024 s each on 8 vCPUs (AMD EPYC, AMD EPYC 9755, Intel Xeon).", "r²SCAN single point, with a search for lower electronic states, in the DFT code, 9 runs (128 to 160 atoms): 340 to 1,855 s each on 16 vCPUs (AMD EPYC, Intel Xeon).", "PBEsol stresses of the perfect crystal, for its lattice, in the DFT code (1 atoms): 5 s on 16 vCPUs (AMD EPYC).", "PBEsol single point, with a search for lower electronic states, in the DFT code (128 atoms): 243 s on 16 vCPUs (AMD EPYC).", "PBEsol single point, with a search for lower electronic states, in the DFT code (128 atoms): 25 s on one H200.", "RPBE stresses of the perfect crystal, for its lattice, in the DFT code (1 atoms): 4 s on 16 vCPUs (AMD EPYC).", "RPBE single point, with a search for lower electronic states, in the DFT code (128 atoms): 309 s on 16 vCPUs (Intel Xeon).", "RPBE single point, with a search for lower electronic states, in the DFT code (128 atoms): 15 s on one H200.", "PBEsol single point, with a search for lower electronic states, in the DFT code, 4 runs (160 atoms): 23 to 33 s each on one H100.", "RPBE single point, with a search for lower electronic states, in the DFT code, 4 runs (160 atoms): 25 to 46 s each on one H100.", "r²SCAN relaxation (160 atoms): 354 s on 16 vCPUs (AMD EPYC).", "r²SCAN relaxation, 4 runs (160 atoms): 19 to 23 s each on one H100.", "r²SCAN single point, with a search for lower electronic states, in the DFT code (160 atoms): 69 s on one H200.", "r²SCAN single point, with a search for lower electronic states, in the DFT code (160 atoms): 94 s on one H100."]}